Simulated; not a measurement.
{"property": "binding of a point defect to a dislocation", "host": "Mo", "host_structure": "bcc", "dislocation": "⟨100⟩ edge dislocation", "burgers_vector": "⟨100⟩, 3.13 Å long", "line": "⟨011⟩", "glide_plane": "{011}", "defect": "Fe in place of Mo", "series": ["Substitutes for Mo, and its vacancy, at the ⟨100⟩ edge dislocation in Mo, by defect", "Fe in place of Mo at the dislocations of Mo, by dislocation", "Substitutional Fe at the ⟨100⟩ edge dislocation in bcc elements, by host"], "definition": "The defect's energy in the perfect crystal less that at its best place found at the core, each over the same cell without it, so that a positive value means attraction. The defect is defined by the atoms added and removed, and may take any shape.", "cell": "A periodic cell of 588 atoms, 8.9 Å long along the line, has two straight dislocations of opposite sign. Each lies 20 Å from the nearest other, and the cell was strained to cancel its mean normal stresses across the line, which leaves shear stresses of up to 0.5 GPa. One dislocation takes the defect.", "method": "Plane-wave PAW DFT in our DFT code, at 0 K, with no vibrations or spin–orbit coupling. Every run has a cutoff of 330 eV (the middle of its fade, and below the program's default for many elements) and Gaussian smearing of 0.25 eV. PBEsol relaxed the structures, at its own lattice. The values in r²SCAN and RPBE are single points on those, scaled to each one's own volume. Each supercell's energy follows our DFT code's search for lower electronic states, magnetic ones included. The reference is a perfect supercell of 252 atoms with the same length along the line. Forces are under 0.02 eV/Å, with the atoms over 11 Å across the line from the defect held, on a 1×1×2 k-mesh that is shifted by a quarter step. Half-shifted meshes of 1×2×5 and 3×3×7 in the two cells, run from the same moments with no new search, change PBEsol's binding by -0.03 eV, which is added to each method's value. They also decide between places within 0.08 eV.", "search": "At the core the learned potential PET-OMat made 47 relaxations, from unlike sites and from random leaps. DFT relaxed 4 structures: the lowest of those and some sites picked for their strain or bonding. The perfect crystal was searched likewise, with 1 in DFT.", "known_errors": "This kind of calculation narrowly missed its check against measurements. r²SCAN gave 9 of 13 bindings within a factor of 1.5 (median error 18%), while H in Al, N in Fe, O in Ta and Ag in Al were 36 to 70% too weak. Differences between like cases had 13 of 16 signs right, but a median error of 53%, where 50% was allowed. That covers only the hosts Al, Fe, Ni, Cu, Ag, Ta and W. In a test with embedded-atom potentials, this cell bound a vacancy 3% more strongly in W and 0% more strongly in Fe than a cell over twice as wide. In 5 DFT repeats, a line at least half as long again changed the binding by 0.015 eV (3%) on average. In 11 random cases, a search twice as wide and from another seed changed none by over 0.03 eV (3%). On nine bindings in Al, Cu, Mo and W, eight of them in smaller cells, r²SCAN in VASP differed by 0.012 eV (2%) on average, and by at most 0.035 eV (9%). On 27 in Al, Nb and Ta it differed by 0.029 eV (4%) on average, and most for Fe, whose moments differed too: by 0.12 eV (14%) in Ta, and by 0.23 eV in Nb, where our DFT code found no binding. In 58 tests of r²SCAN, PBEsol and RPBE on small cells, these settings gave forces within 0.5% of those at 600 eV with the default cores.", "doubts": ["Some of these results are doubtful; see the notes after them."], "binding_energy_eV": {"PBEsol": 1.71, "r²SCAN": 1.2, "RPBE": 1.34}, "agreement": "All find attraction. They span 0.51 eV, or 36% of their mean size.", "by_place": {"about": "PBEsol's binding at each unlike place that it relaxed, on the relaxations' mesh, plus the finer meshes' change of the best place's binding. So the other rows can be 0.1 eV off.", "columns": ["x from the core's middle (Å)", "y", "the clean site's volume (% over the crystal's)", "nearest atoms", "binding (eV)"], "rows": [[0.8, -1.6, -6.2, "11 Mo at 2.42–2.94 Å", 1.71], [-0.7, -1.5, 1.6, "11 Mo at 2.41–2.98 Å", 1.37], [1.7, 1.0, 23.7, "5 Mo at 2.39–2.82 Å", -0.01], [3.9, -14.6, -0.3, "14 Mo at 2.68–3.11 Å", -0.01, "between the dislocations"]]}, "structures_in_PBEsol": {"about": "Of the main states. Atoms are given in Å from the guest, with z along the line, and at the core y normal to {011}. The crystal's nearest neighbours are 2.71 Å apart. A Löwdin charge depends on its basis, and suits only a comparison of the two places.", "clean_core": {"atoms_unlike_the_crystal's_by_common_neighbour_analysis_in_4.43_ang_of_line": {"other": 12}}, "at_the_core": {"ang_from_the_core's_middle": 1.8, "side": "the extra half-plane's (compressed)", "clean_site's_Voronoi_volume_percent_over_the_crystal's": -6.2, "nearest_atoms": "11 Mo at 2.42–2.94 Å", "ang_off_its_site": 0.18, "host_atoms_that_moved_over_0.3_bonds": 0, "Lowdin_charge_e": 0.31, "moment_added_to_the_cell_muB": 0.0, "atoms": ["Fe 0.00 0.00 0.00", "Mo -1.53 -1.88 0.00", "Mo 1.46 -1.94 0.00", "Mo 0.40 2.42 0.00", "Mo 1.28 0.33 -2.19", "Mo 1.28 0.33 2.19", "Mo -1.36 0.44 2.15", "Mo -1.36 0.44 -2.15", "Mo 2.68 0.45 0.00", "Mo -2.71 0.58 0.00", "Mo -0.03 -1.97 -2.19", "Mo -0.04 -1.97 2.19"]}, "in_the_perfect_crystal": {"nearest_atoms": "14 Mo at 2.70–3.10 Å", "ang_off_its_site": 0.0, "host_atoms_that_moved_over_0.3_bonds": 0, "Lowdin_charge_e": 0.49, "moment_added_to_the_cell_muB": 2.8, "guest's_Hirshfeld_moment_muB": 2.29, "atoms": ["Fe 0.00 0.00 0.00", "Mo 1.56 -2.20 0.00", "Mo -1.56 2.20 0.00", "Mo 1.56 0.00 2.21", "Mo 1.56 2.21 0.00", "Mo -1.56 -2.21 0.00", "Mo -1.56 0.00 -2.21", "Mo -1.56 0.00 2.21", "Mo 1.56 0.00 -2.21", "Mo 0.00 2.19 2.19", "Mo 0.00 -2.19 2.19", "Mo 3.09 0.00 0.00", "Mo 0.00 -2.19 -2.19", "Mo 0.00 2.19 -2.19", "Mo -3.10 0.00 0.00"]}}, "notes_on_the_results": {"doubts": ["The defect's moment at the core is 1.9 μB in r²SCAN, but its structure was relaxed with 0.0."]}, "run_times": ["PBEsol relaxation of the host alone in the dipole's cell, with a search for lower electronic states, in our DFT code (588 atoms): 166 s on one H200.", "a search of a defect's sites and shapes, with the learned potential PET-OMat, 2 runs (252 to 588 atoms): 57 to 86 s each on 16 vCPUs (Intel Xeon).", "PBEsol relaxation of the defect in the dipole's cell, with a search for lower electronic states, in our DFT code, 4 runs (588 atoms): 142 to 315 s each on one H100.", "PBEsol single point of the host alone in the dipole's cell, on a finer mesh, in our DFT code (588 atoms): 27 s on one H200.", "PBEsol single point of the defect in the dipole's cell, on a finer mesh, in our DFT code (588 atoms): 37 s on one H100.", "r²SCAN single point of the defect in the dipole's cell, with a search for lower electronic states, in our DFT code (588 atoms): 137 s on one H100.", "r²SCAN single point of the host alone in the dipole's cell, with a search for lower electronic states, in our DFT code (588 atoms): 254 s on one H200.", "RPBE single point of the defect in the dipole's cell, with a search for lower electronic states, in our DFT code (588 atoms): 160 s on one H100.", "RPBE single point of the host alone in the dipole's cell, with a search for lower electronic states, in our DFT code (588 atoms): 136 s on one H200.", "PBEsol relaxation of the host alone in the perfect supercell, with a search for lower electronic states, in our DFT code (252 atoms): 1,207 s on 16 vCPUs (AMD EPYC).", "PBEsol relaxation of the defect in the perfect supercell, with a search for lower electronic states, in our DFT code (252 atoms): 35 s on one H100.", "PBEsol single point of the host alone in the perfect supercell, on a finer mesh, in our DFT code (252 atoms): 23 s on one H200.", "PBEsol single point of the defect in the perfect supercell, on a finer mesh, in our DFT code (252 atoms): 54 s on one H100.", "r²SCAN single point of the defect in the perfect supercell, with a search for lower electronic states, in our DFT code (252 atoms): 32 s on one H100.", "r²SCAN single point of the host alone in the perfect supercell, with a search for lower electronic states, in our DFT code (252 atoms): 2,073 s on 16 vCPUs (AMD EPYC).", "RPBE single point of the defect in the perfect supercell, with a search for lower electronic states, in our DFT code (252 atoms): 27 s on one H100.", "RPBE single point of the host alone in the perfect supercell, with a search for lower electronic states, in our DFT code (252 atoms): 1,298 s on 16 vCPUs (AMD EPYC)."]}